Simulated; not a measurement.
{"formula": "LaNi2Ge", "space_group": "Pmma", "property": "Bader charges", "method": {"name": "r²SCAN, with Bader's analysis of the density", "program": "our DFT code", "known_error": "In our tests on over 100 crystals, our DFT code's and VASP's mean charges of an element differed by 0.01 e in the median, and by about 0.3 e at most, in perchlorates, where our DFT code's match a calculation with all the electrons."}, "notes": ["A Bader charge is not an oxidation state: in a salt it's usually smaller, and in an alloy it also counts how the atoms share the space.", "Our own script averages the atoms' charges, and gives any maximum of the density on a bond between two like atoms of a non-metal or metalloid to those atoms.", "Electrons between the atoms, as in an electride, count as an atom's unless the density has a maximum there."], "structure": {"cell": {"a": 5.235, "b": 3.988, "c": 6.844}, "sites": [["La", "2e", 0.25, 0, 0.3022], ["Ni", "2b", 0, 0.5, 0], ["Ni", "2e", 0.25, 0, 0.8891], ["Ge", "2f", 0.25, 0.5, 0.7026]], "relaxed_in": "r²SCAN", "starting_structure": "a guess, made by putting other elements into a known structure and scaling its cell"}, "values": {"mean_charges_e": {"La": 1.44, "Ni": -0.36, "Ge": -0.72}, "mean_basin_volumes_Å3": {"La": 21.9, "Ni": 13.4, "Ge": 22.7}}, "ground_state": {"method": "r²SCAN", "program": "our DFT code", "energy_above_hull_meV_per_atom": 18, "magnetic_order": "none"}, "run_times": {"this_property": ["Our DFT code, r²SCAN single point with Bader charges (8 atoms, 630 k-points): 73 s on 4 vCPUs (Intel Xeon)."]}}